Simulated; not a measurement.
{"title": "Diffusion of Ru through Nb₄N₃, as an interstitial", "series": ["Guests in Nb₄N₃, between the sites", "Ru in conducting nitrides, between the sites"], "method": "Plane-wave PAW DFT in our DFT code, in a neutral periodic cell of the ideal crystal, of fixed size, at 0 K, with no zero-point energy or spin–orbit coupling. The learned potential PET-OMat-S 1.0 proposed starting structures, and gives none of the values. r²SCAN relaxed them with quicker settings: a 2×2×2 k-mesh, a smearing of 0.2 eV, coarser grids, larger cores for a host's late metals, and plane waves that fade out around 390 eV. r²SCAN's energies are single points at those structures, on a 6×6×6 mesh (interpolated from a coarser one) with that cutoff at 510 eV and a search for lower electronic and magnetic states, and are extrapolated from a smearing of 0.1 eV to none. PBEsol, RPBE and optB86b-vdW gave single points on the coarse mesh, with spin only where r²SCAN has moments and with those structures stretched to each one's own lattice, and take r²SCAN's correction for the mesh. HSE06 did likewise at r²SCAN's lattice, for r²SCAN's lowest form and highest saddle alone, though a hybrid on so coarse a mesh is unreliable in a conductor.", "search": "Since a low form had been set aside, a wider search let a displaced atom go about 6.1 Å from the guest, in place of 4.7. That one isn't kept. In the one that is, the potential found 16 forms and tried 86 paths between them. Over all the searches, r²SCAN made 50 relaxations, screened the saddles that could matter by single points, and made 24 climbing-image elastic bands, from bent starts. No saddle's vibrations were calculated. The search lets the guest push out a host atom that stays near, but adds no other defect to the ideal crystal. This is diffusion through the perfect lattice, while in a real film grain boundaries are often much faster.", "definitions": "The migration barrier is the highest saddle of the lowest path found on which the guest can travel without end, over the defect's lowest form. The highest saddle over the guest's own element is the solution energy plus the barrier. The guest comes from hexagonal close-packed Ru. A relaxation volume is by how much the defect would swell the crystal at a fixed shape (which the bulk modulus also assumes), and directions are on the conventional cell's three axes.", "known_errors": "Interstitials' barriers in compounds haven't been checked against measurements. In tests, a final mesh 1.6 times as dense moved 9 barriers by 0.01 eV on average (0.4% of their size, and 0.03 eV at most), and 21 vacancies' formation energies by 0.03 eV on average (1.4% of their size, and 0.13 eV at most). Cells of twice the size moved 14 barriers by 0.09 eV on average (3.0% of their size, and 0.39 eV at most), and 12 vacancies' formation energies by 0.07 eV on average (2.3% of their size, and 0.29 eV at most). VASP in our DFT code's place moved 7 barriers by 0.01 eV on average (0.3% of their size, and 0.02 eV at most), and 4 vacancies' formation energies by 0.01 eV on average (0.3% of their size, and 0.02 eV at most). The search can miss a lower path or form. Of 53 routes that a test searched again, twice as hard and with other potentials, 4 ended with a saddle or a resting form over 0.1 eV lower, and 2 with one that much higher, by up to 23% of the barrier. ", "host": {"name": "Nb₄N₃", "structure": "Nb₄N₃ type, which is rock salt with ordered vacancies on a quarter of the nitrogen sites", "space_group": "I4/mmm (139)", "r²SCAN lattice constants, Å": [4.396, 4.396, 8.615], "r²SCAN bulk modulus, GPa": 299, "supercell": "112 sites, at least 12.31 Å from their images", "formation energy, eV per atom": {"r²SCAN": -1.13, "PBEsol": -1.17, "RPBE": -0.84, "optB86b-vdW": -1.16}, "r²SCAN mean Bader charges, e": {"Nb": 1.36, "N": -1.82}, "r²SCAN chemical potentials, in eV from the pure elements'": {"Nb-rich (where N vacancies cost nothing)": {"Nb": -0.1, "N": -2.51}, "N-rich (where Nb vacancies cost nothing)": {"Nb": -1.73, "N": -0.34}}}, "values": {"migration barrier, eV": {"r²SCAN": 3.16, "PBEsol": 3.57, "RPBE": 3.04, "optB86b-vdW": 3.53, "HSE06": 2.75}, "solution energy, eV": {"r²SCAN": 5.26, "PBEsol": 5.28, "RPBE": 5.08, "optB86b-vdW": 5.09}, "highest saddle over the guest's own element, eV": {"r²SCAN": 8.42, "PBEsol": 8.86, "RPBE": 8.12, "optB86b-vdW": 8.62}, "directions": "That barrier is for travel in all three dimensions.", "agreement": "r²SCAN, PBEsol, RPBE and optB86b-vdW put the migration barrier from 3.04 to 3.57 eV, a spread of 17% of r²SCAN's value."}, "rates": {"about": "Each is log₁₀ of a rate in s⁻¹, as ν exp(−E/kT) with that functional's energy. ν is 2.3 THz, the frequency in a sine-shaped well of the limiting hop's r²SCAN height, length and mass. That leaves out the entropy and the number of equivalent hops, which can add two or more decades, and an error of 0.1 eV is 0.75 decades at 400 °C.", "one interstitial's passages over the highest saddle": {"100 °C": {"r²SCAN": -30.4, "PBEsol": -35.9, "RPBE": -28.7, "optB86b-vdW": -35.3}, "400 °C": {"r²SCAN": -11.3, "PBEsol": -14.4, "RPBE": -10.4, "optB86b-vdW": -14.1}, "800 °C": {"r²SCAN": -2.5, "PBEsol": -4.4, "RPBE": -1.9, "optB86b-vdW": -4.2}}}, "the lowest form, in r²SCAN": {"form": "The guest lies off the sites, 2.07 Å from the nearest.", "guest's nearest atoms' distances, Å": {"Nb": [2.3, 2.3, 2.44, 2.44, 2.45, 2.45]}, "guest's Bader charge, e": -1.23, "guest's Bader volume, Å³": 16.5, "guest's moment, μB": 0.0, "relaxation volume, Å³": 16.0, "atoms around the guest (x y z from it, Å)": "Nb 0.00 0.00 -2.30; Nb 0.00 0.00 2.30; Nb -2.44 0.00 0.00; Nb 0.00 -2.44 0.00; Nb 0.00 2.45 0.00; Nb 2.45 0.00 0.00; N -2.23 0.00 2.17; N 0.00 -2.23 2.17; N 2.23 0.00 2.17; N 0.00 2.23 2.17; N -2.23 0.00 -2.17; N 0.00 2.23 -2.17; N 2.23 0.00 -2.17; N 0.00 -2.23 -2.17; N -2.22 2.22 0.00; N -2.22 -2.22 0.00; N 2.22 2.22 0.00; N 2.22 -2.22 0.00"}, "the highest saddle, in r²SCAN": {"on a hop in which": "the guest moves 5.31 Å", "guest's nearest atoms' distances, Å": {"N": [1.96, 1.96], "Nb": [2.16, 2.28]}, "guest's Bader charge, e": -0.36, "guest's Bader volume, Å³": 14.2, "guest's moment, μB": 0.0, "relaxation volume, Å³": 27.3, "atoms around the guest (x y z from it, Å)": "N 1.54 1.21 -0.08; N -1.21 -1.54 -0.08; Nb -1.51 1.51 -0.31; Nb 1.61 -1.61 -0.18; Nb 1.24 1.01 2.09; Nb -1.01 -1.24 2.09; N 1.26 -1.26 2.05; Nb 1.18 1.01 -2.24; Nb -1.02 -1.18 -2.24; N -1.07 1.07 -2.44; Nb 1.21 3.25 -0.27; Nb -3.26 -1.21 -0.27"}, "path": {"about": "Energies here are r²SCAN's with the quicker settings, over form A, which is the lowest with the final ones. These hops can be repeated without end, and each round advances the guest by 4.84 Å along [1 0 1] on average.", "forms": {"A": {"energy, eV": 0.0, "form": "The guest lies off the sites, 2.07 Å from the nearest."}}, "hops": [{"from": "A", "to": "A", "in which": "the guest moves 5.31 Å", "top, eV": 3.18}]}, "run_times": ["r²SCAN relaxation of the perfect supercell, in our DFT code (112 atoms): 61 s on 16 vCPUs (AMD EPYC).", "r²SCAN single points at the full cutoff, on the fine mesh with a search for lower electronic states, and on the coarse mesh, in our DFT code, 3 runs (112 to 113 atoms): 855 to 1,463 s each on 16 vCPUs (AMD EPYC).", "single points in PBEsol, RPBE, optB86b-vdW, in our DFT code, 2 runs (112 to 113 atoms): 143 to 356 s each on 8 vCPUs (AMD EPYC).", "relaxations of a reference crystal or molecule in each functional, in our DFT code, 8 runs (1 to 7 atoms): 7 to 106 s each on 8 vCPUs (AMD EPYC).", "a search for forms and paths with the learned potential PET-OMat-S 1.0, which only proposes structures, 2 runs (113 atoms): 1,798 to 2,343 s each on 8 vCPUs (AMD EPYC).", "a stretch of the search for the lowest path, which is many r²SCAN relaxations and elastic bands, in our DFT code, 9 runs (113 atoms): 2,142 to 3,726 s each on 16 vCPUs (AMD EPYC, Intel Xeon).", "single points in HSE06, in our DFT code (113 atoms): 43 s on one H200."]}